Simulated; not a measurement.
{"formula": "CaGa8", "space_group": "I4/mmm", "property": "Bader charges", "method": {"name": "r²SCAN, with Bader's analysis of the density", "program": "our DFT code", "known_error": "In our tests on over 100 crystals, our DFT code's and VASP's mean charges of an element differed by 0.01 e in the median, and by about 0.3 e at most, in perchlorates, where our DFT code's match a calculation with all the electrons."}, "notes": ["A Bader charge is not an oxidation state: in a salt it's usually smaller, and in an alloy it also counts how the atoms share the space.", "Our own script averages the atoms' charges, and gives any maximum of the density on a bond between two like atoms of a non-metal or metalloid to those atoms.", "Electrons between the atoms, as in an electride, count as an atom's unless the density has a maximum there."], "structure": {"cell": {"a": 8.92, "c": 4.327}, "sites": [["Ca", "2a", 0, 0, 0], ["Ga", "8h", 0.3167, 0.3167, 0], ["Ga", "8i", 0.3485, 0, 0]], "relaxed_in": "r²SCAN", "starting_structure": "a guess, made by putting other elements into a known structure and scaling its cell"}, "values": {"mean_charges_e": {"Ca": 1.33, "Ga": -0.17}, "mean_basin_volumes_Å3": {"Ca": 13.9, "Ga": 19.8}}, "ground_state": {"method": "r²SCAN", "program": "our DFT code", "energy_above_hull_meV_per_atom": 172, "magnetic_order": "none"}, "run_times": {"this_property": ["Our DFT code, r²SCAN single point with Bader charges (9 atoms, 648 k-points): 24 s on 4 vCPUs (AMD EPYC)."]}}